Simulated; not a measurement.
{"formula": "Fr2Na3Cl5", "space_group": "Immm", "property": "effective masses", "method": {"name": "r²SCAN+rVV10 without spin–orbit coupling or phonons, as the bare bands' conductivity masses, averaged over each edge's carriers at 300 K", "program": "The DFT code and BoltzTraP2 26.3.1"}, "notes": ["A carrier's mass is the harmonic mean over directions.", "The distance to the next band is the least at one k-point, among the states within 0.1 eV of the edge.", "Spin–orbit coupling on its heavy atoms can change the masses markedly.", "Values are capped at 50 mₑ. A heavier mass is only rough, and the interpolation's noise can make it far too light.", "Coordinates of k are in the reciprocal axes of the conventional cell.", "The remaining notes are on the crystal's structure and ground state.", "Nearly all the compounds of Fr from which the hull is built are copies of like elements' compounds, so a missing competing phase is likelier than usual.", "The gap of a halide in r²SCAN+rVV10 is typically 25 to 35% too narrow, by our tests."], "caution": "Some of these results are doubtful; see the notes after them.", "structure": {"cell": {"a": 4.581, "b": 5.508, "c": 24.88}, "sites": [["Fr", "4i", 0, 0, 0.3885], ["Na", "2a", 0, 0, 0], ["Na", "4i", 0, 0, 0.2159], ["Cl", "2d", 0.5, 0, 0.5], ["Cl", "4i", 0, 0, 0.108], ["Cl", "4j", 0.5, 0, 0.2742]], "relaxed_in": "r²SCAN+rVV10", "starting_structure": "a guess, made by putting other elements into another crystal's structure, with its cell estimated from like compounds, by learned potentials and a fit to DFT's volumes"}, "values": {"electron_mass_mₑ": 0.51, "electron_masses_by_direction_mₑ": {"along a": 0.47, "along b": 0.48, "along c": 0.59}, "electron_density_of_states_mass_mₑ": 0.5, "effective_density_of_conduction_states_at_300_K_per_cm3": 8.8e+18, "conduction_bottom_at": "Γ", "distance_to_the_next_conduction_band_eV": 1.16, "hole_mass_mₑ": 12, "hole_masses_by_direction_mₑ": {"along b": 6.5, "along a": 13, "along c": "over 50"}, "hole_density_of_states_mass_mₑ": 14, "effective_density_of_valence_states_at_300_K_per_cm3": 1.4e+21, "valence_top_at": "near k = (0, 0.27, 1)", "distance_to_the_next_valence_band_eV": 0.01}, "ground_state": {"method": "r²SCAN+rVV10", "program": "dft", "energy_above_hull_meV_per_atom": 63, "magnetic_order": "none"}, "notes_on_the_results": {"notes": ["The valence band comes within 0.02 eV of its top at Γ too.", "Holes, whose edge lies at a point near k = (0, 0.27, 1): 6.48 mₑ along b, 13.3 along a and 54 along c, with a harmonic mean of 12.1. Their band comes within 0.02 eV of that edge at Γ, where the gap counts as direct. Their density-of-states mass, with all bands and valleys, is 14.4 mₑ. At the edge's own wavevector, the next band lies 0.24 eV lower. Among the states within 0.1 eV of the edge, that vertical distance falls to about 0.01 eV."], "on_the_method": {"known_error": "We have no test on bands as narrow as its holes', whose masses depend strongly on the functional, and whose real carriers often hop as small polarons, while in our tests the electrons' masses of 12 semiconductors were 8% off HSE06's."}}, "run_times": {"this_property": ["r²SCAN+rVV10 single point with band energies, 2 runs (10 atoms, 35 k-points): 27 s (bands at 1 k-point) and 64 s (bands at 40 k-points) on 4 vCPUs (Intel Xeon).", "r²SCAN+rVV10 single point with band energies, 5 runs (10 atoms, 35 k-points): from 12 s (bands at 154 k-points) to 41 s (bands at 320 k-points) on 16 vCPUs, summing to 2.4 min.", "BoltzTraP2, band interpolation and Boltzmann transport (10 atoms, 9 bands, 392 irreducible k-points): 10 s on 4 vCPUs (AMD EPYC).", "Together these used 44 vCPU-minutes."]}}